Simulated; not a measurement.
{"formula": "YMg9Au3", "space_group": "C2/m", "property": "orbital make-up of the electronic states", "method": {"name": "r²SCAN, with Löwdin's projections of the states", "program": "our DFT code", "known_error": "In our tests on 61 crystals, our DFT code and VASP agreed within 0.05 eV on a centre and 1 point on a share nine times in ten, but another choice of orbitals often changes a share by 10 to 60% of itself, and typically moves a centre by 0.1 eV, or by 0.3 for an early metal's d and 0.7 for a metal's p."}, "notes": ["Our DFT code projects the states on free atoms' orbitals, made orthogonal by Löwdin's method, and our own script averages over energy, so counts and shares are approximate.", "A shell's centre is the mean energy of the middle 80% of its filled states, over all its element's atoms, and its marks are the means around their 10% and 90% points. Its count includes its share of the bonds, so a formally empty shell has one too.", "Energies are from the Fermi level, and states are counted down to −12 eV, or −17 for Y 4d. A shell may have gaps between its marks, so its centre is a mean and needn't be a level. Weight in a distant band can pull a mark far out, and the centre too.", "Densities of states are of both spins, and are converged to about 5%, except beside narrow peaks and in dips. Those at the Fermi level are averaged over about 0.1 eV, so beside a steep edge they take in its tail.", "The d shell of Y is wide enough to take in part of the neighbours' states, so its weight in the filled states and at the Fermi level can be too high.", "These states are calculated without spin–orbit coupling, which would split Au 5d."], "caution": "Some of these results are doubtful; see the notes after them.", "structure": {"cell": {"a": 5.606, "b": 13.776, "c": 7.445, "beta": 111.63}, "sites": [["Y", "2a", 0, 0, 0], ["Mg", "2c", 0, 0, 0.5], ["Mg", "8j", 0.0978, 0.3916, 0.2091], ["Mg", "8j", 0.1755, 0.1756, 0.3363], ["Au", "2d", 0, 0.5, 0.5], ["Au", "4e", 0.25, 0.25, 0]], "relaxed_in": "r²SCAN", "starting_structure": "a guess, made by putting other elements into a known structure and scaling its cell"}, "values": {"filled_shells": {"Y 4d": {"electrons_per_atom": 2.7, "centre_eV": -1.3, "lower_mark_eV": -4.6, "upper_mark_eV": -0.1}, "Au 5d": {"electrons_per_atom": 9.8, "centre_eV": -5.14, "lower_mark_eV": -6.0, "upper_mark_eV": -4.0}}, "states_at_the_fermi_level_per_eV_per_atom": 0.47, "mean_states_per_eV_per_atom_in_ranges_from_the_fermi_level": {"−1.5 to 0 eV": 0.42, "−0.3 to 0 eV": 0.47, "0 to 0.3 eV": 0.45, "0 to 1.5 eV": 0.34}, "shares_at_the_fermi_level_percent": {"Y 4d": 29, "Au 5d": 4, "the rest": 67}, "states_at_the_fermi_level_per_eV_per_atom_of_its_element": {"Y 4d": 1.79, "Au 5d": 0.077}}, "ground_state": {"method": "r²SCAN", "program": "our DFT code", "energy_above_hull_meV_per_atom": 85, "magnetic_order": "none"}, "notes_on_the_results": {"notes": ["Within 1.5 eV of the Fermi level the density of states, per eV and atom and averaged over about 0.1 eV, is highest (0.49) at −0.05 eV. Within 1.5 eV of the Fermi level it is lowest (0.27) at +0.55 eV.", "The rest of the states lies in shells that aren't named, such as most elements' outer s, or in no orbital, as between the atoms. At the Fermi level it is so large that the named shells are a poor description. Most metals' empty p shells aren't projected on, so their neighbours' counts and shares take in part of that weight."]}, "run_times": {"this_property": ["Our DFT code, r²SCAN single point with density of states (13 atoms, 245 k-points, 1,960-point k-mesh for the density of states): 62 s on 16 vCPUs (AMD EPYC)."]}}